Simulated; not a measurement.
{"formula": "V10Ge7", "space_group": "P-31m", "property": "Bader charges", "method": {"name": "r²SCAN, with Bader's analysis of the density", "program": "our DFT code", "known_error": "In our tests on over 100 crystals, our DFT code's and VASP's mean charges of an element differed by 0.01 e in the median, and by about 0.3 e at most, in perchlorates, where our DFT code's match a calculation with all the electrons."}, "notes": ["Sites are numbered by element in the order of the structure's list, and are given only where an element's atoms differ by 0.05 e or more.", "A Bader charge is not an oxidation state: in a salt it's usually smaller, and in an alloy it also counts how the atoms share the space.", "Our own script averages the atoms' charges, and gives any maximum of the density on a bond between two like atoms of a non-metal or metalloid to those atoms.", "Electrons between the atoms, as in an electride, count as an atom's unless the density has a maximum there.", "The remaining notes are on the crystal's structure and ground state.", "r²SCAN can give a metal moments that are too large, or that the real one lacks, and can choose the wrong order."], "caution": "The crystal's structure or ground state is in some doubt; see the notes after the results.", "values": {"mean_charges_e": {"V": 0.85, "Ge": -1.22}, "charges_of_unlike_sites_e": {"V1": 0.79, "V2": 0.79, "V3": 0.89, "Ge1": -1.07, "Ge2": -1.24}, "mean_basin_volumes_Å3": {"V": 11.1, "Ge": 18.4}}, "structure": {"cell": {"a": 7.399, "c": 5.048}, "sites": [["V", "2c", "1/3", "2/3", 0], ["V", "2d", "1/3", "2/3", 0.5], ["V", "6k", 0.2658, 0, 0.2707], ["Ge", "1a", 0, 0, 0], ["Ge", "6k", 0.3893, 0, 0.7539]], "relaxed_in": "r²SCAN", "starting_structure": "a guess, made by putting other elements into another crystal's structure, and relaxing or resizing it with learned potentials"}, "ground_state": {"method": "r²SCAN", "program": "our DFT code", "energy_above_hull_meV_per_atom": 27, "magnetic_order": "ferrimagnetic", "kind_of_order_is_decided_in_this_method": false}, "notes_on_the_results": {"notes": ["The remaining notes are on the crystal's structure and ground state.", "The magnetic order is undecided, since the lowest states are too close to rank with confidence.", "In its magnetic order, a distortion strains the crystal by up to 0.5% and shifts atoms by up to 0.01 Å, which is averaged out in the structure that is given."]}, "run_times": {"this_property": ["Our DFT code, r²SCAN single point with Bader charges (17 atoms, 490 k-points, spin-polarised): 2.5 min on 16 vCPUs (AMD EPYC)."]}}